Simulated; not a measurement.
{"material": "Cmcm YGe₃(010) on R-3 BiI₃(01-12)", "family": "metals on semiconductors and insulators", "design": {"substrate": "BiI3", "film": "YGe3", "fit": 1}, "method": "One abrupt interface between two stoichiometric slabs in vacuum, at 0 K, with the film strained to the substrate. Indices are on the axes of each space group's standard setting. Each crystal was relaxed beforehand in r²SCAN+rVV10 in VASP. The learned potential PET-MAD ranked its faces and endings, and with D3 chose the arrangement, and but for magnetic metals and some other magnets set the film's thinning and inner displacements and each slab's far face, which DFT holds as they are. r²SCAN+rVV10 in our DFT code (PAW, 480 eV, dipole correction) relaxed up to 6 Å on each side of the interface, and the same atoms of each slab alone, for up to three pairs of endings. The values are those of the pair with the highest work of separation less the cost of its two cuts, which is the potential's less what the bare slabs gain in DFT. Band edges are those of the unstrained bulk crystals in HSE06, plus any spin–orbit shift, lined up by the atoms' potentials in each slab's middle, and followed to the interface along any field there. The spin–orbit shifts of BiI₃ are HSE06's own, on that build. They're how far the whole zone's edges move, against the mean potential, when the coupling is turned on.", "check_against_measurements": {"summary": "The barriers were compared with published measurements on 249 pairs, whatever face was measured and with a pair's two barriers related by its measured gap, and were 0.45 eV off for electrons and 0.53 for holes (root mean square), with the largest misses on wide gaps. Their differences between two substrates under one metal beat predicting none, though for electrons only narrowly without the gaps of over 5 eV, but those between two metals on one substrate didn't: they were 0.44 eV off against 0.38, though 70% of those measured at 0.2 eV or more had the right sign. The works were compared with those of 62 pairs, mostly from liquid drops on ceramics or glass and then raised by 28% (the median by which the solid metals' calculated surface energies exceed their liquids' measured surface tensions), and were 0.76 J/m² too high on average, most of all on nitrides, SiC and diamond, and their differences were worse than predicting none (1.04 against 0.54 J/m²). The dipole is unchecked. Where two metals' barriers were calculated to differ by 0.65 eV or more, the measured difference was typically a third of that, so a ranking of metals is the calculation's, and may not hold in real contacts. The 25 electron barriers that were calculated at 0.6 eV or less, with 1.5 eV or more for holes, were 0.5 eV too low on average. About a fifth of the library was added after this comparison: most of its magnets, ordered alloys and semimetals, every crystal of over 24 atoms, and those with Pr, Nd or a noble gas. Eleven electron barriers with those metals, seven of them Cr's, were then 0.77 eV off, or 0.43 without Cr on BN, which was 2.2 eV too low. Three more were stopped unfinished.", "properties": {"electron barrier": {"bar": "missed, with an error in a change of substrate of 0.63 eV, against a bar of 0.40 and 1.31 for predicting no change", "least_change_taken_as_resolved": "0.65 eV"}, "hole barrier": {"bar": "missed, with an error in a change of substrate of 0.80 eV, against a bar of 0.40 and 1.71 for predicting no change", "least_change_taken_as_resolved": "0.8 eV"}}, "failed": {"a barrier's change between two metals on one substrate": "an error of 0.44 eV, against a bar of 0.40 and 0.38 for predicting no change", "work of separation": "an error in a change of 1.04 J/m², against a bar of 0.45 and 0.54 for predicting no change"}}, "known_limit": "Against measurements of liquid metals on crystals with a gap, this method's works of separation did worse than predicting no change. They are those of ideal, clean faces, and can be many times the measured ones, above all on diamond, SiC and nitrides. Our DFT code often warns that a k-mesh, which is shifted off Γ, lacks the crystal's symmetry. For 107 bulk crystals with that warning, the HSE06 gaps were within 0.1 eV of VASP's. Its effect on the slabs is untested.", "warnings": ["Nothing tests how far the two crystals would react in time, or whether this interface could be grown. Other faces, endings or oxygen contents can give very different values."], "caution": "Some of these results are doubtful; see the notes after them.", "substrate": {"formula": "BiI3", "space_group": "R-3", "lattice_lengths_A": [7.559, 7.559, 20.903], "face": "(01-12)", "cells_in_the_ending": 1, "outer_planes_before_relaxing": "I₂, Bi at 0.9 Å, I₂ at 1.9 Å, Bi at 2.8 Å", "on_the_relaxed_bare_face": "each element's outermost atom lies at a depth of 0.0 Å for I and 1.1 Å for Bi", "hse06_gap_eV": 1.8, "r2scan_rvv10_gap_without_spin_orbit_coupling_eV": 2.73, "spin_orbit_coupling_included": true, "bare_ionisation_energy_eV": 6.6, "bare_electron_affinity_eV": 4.81}, "film": {"formula": "YGe3", "space_group": "Cmcm", "lattice_lengths_A": [3.998, 21.045, 3.886], "face": "(010)", "cells_in_the_ending": 1, "outer_planes_before_relaxing": "Y, Ge at 1.0 Å, Ge at 2.6 Å", "on_the_relaxed_bare_face": "each element's outermost atom lies at a depth of 0.0 Å for Y and 0.5 Å for Ge", "note": "The lattice lengths are the unstrained crystal's, and the bare levels the strained film's.", "bare_work_function_eV": 2.62}, "fit": "4 cells of YGe₃(010) on 1 of BiI₃(01-12), with [001] along [2-1-10], in 62.1 Å² and 96 atoms; the film is strained by +2.8% and −2.8% in the plane and +0.1% along its normal", "values": {"electron_barrier_eV": null, "hole_barrier_eV": null, "work_of_separation_J_per_m2": 1.47, "shortest_distance_across_A": 3.08, "interface_dipole_eV": null}, "standard_errors": {"electron_barrier_eV": null, "hole_barrier_eV": null, "interface_dipole_eV": null}, "definitions": {"electron_barrier_eV": "The substrate's conduction edge less the Fermi level.", "hole_barrier_eV": "The Fermi level less the substrate's valence edge.", "work_of_separation_J_per_m2": "The energy to part the interface into two relaxed slabs, with the film still strained.", "shortest_distance_across_A": "The shortest distance between an atom of the substrate and one of the film.", "interface_dipole_eV": "How far joining raises the film's levels against the substrate's, from where a common vacuum level puts them.", "standard_errors": "Rough allowances for tied endings, a field in a slab, charge in r²SCAN's bands or a semimetal's gap on the k-mesh. They aren't statistical, and leave out the method's own error."}, "search": ["the learned potential PET-MAD, with D3's dispersion, relaxed 48 placings of 6 pairs of endings, and has a work of separation of 1.52 J/m² for this one", "BiI₃ ends, before relaxing and in one cell of its face, in I₂, Bi at 0.9 Å, I₂ at 1.9 Å, Bi at 2.8 Å", "YGe₃ ends, before relaxing and in one cell of its face, in Y, Ge at 1.0 Å, Ge at 2.6 Å"], "other_endings": null, "bonding": "shortest distance across 3.08 Å (Y–I, the film's atom first); contacts within 1.17 times their covalent radii and 0.7 Å of both atoms' shortest: Y–I 12.9 per nm² at 3.08–3.48 Å, Y–Bi 3.2 per nm² at 3.44–3.48 Å", "structure": {"cell_A": [[7.559, 0.0, 0.0], [0.0, 8.221, 0.0], [0.0, 0.0, 56.0]], "symbols": "I I Bi I I Bi I I I I Bi I I Bi I I I I Bi I I Bi I I I I Bi I I Bi I I Ge Ge Ge Ge Y Ge Ge Y Ge Ge Ge Ge Y Ge Ge Y Ge Ge Ge Ge Y Ge Ge Y Ge Ge Ge Ge Y Ge Ge Y Ge Ge Ge Ge Y Ge Ge Y Ge Ge Ge Ge Y Ge Ge Y Ge Ge Ge Ge Y Ge Ge Y Ge Ge Ge Ge Y Ge Ge Y", "substrate_atoms": 32, "positions_from_the_learned_potential_A": [[2.53, 1.09, 7.23], [1.18, 5.06, 7.29], [0.17, 7.52, 8.3], [6.29, 2.27, 9.01], [5.06, 6.26, 9.16], [3.92, 0.82, 9.96], [2.54, 3.41, 10.9], [1.26, 7.4, 11.0], [6.31, 4.61, 12.77], [5.02, 0.39, 12.83], [3.78, 3.08, 13.7], [2.5, 5.75, 14.59], [1.28, 1.54, 14.67], [0.0, 4.22, 15.56], [6.31, 6.9, 16.43], [5.03, 2.68, 16.49], [2.53, 8.08, 18.32], [1.24, 3.86, 18.38], [0.0, 6.55, 19.25], [6.28, 1.0, 20.14], [5.06, 5.01, 20.22], [3.78, 7.69, 21.11], [2.54, 2.16, 21.98], [1.25, 6.16, 22.04], [6.46, 3.32, 23.9], [4.95, 7.27, 23.97], [4.09, 1.96, 24.52], [5.68, 5.83, 27.5], [5.43, 1.23, 27.55], [3.55, 3.72, 27.28], [1.72, 6.12, 27.49], [1.46, 1.53, 27.46], [3.57, 3.73, 48.77], [5.47, 5.79, 48.71], [3.57, 3.74, 46.29], [5.46, 5.79, 46.21], [5.46, 3.73, 43.96], [3.57, 5.79, 43.01], [5.46, 5.79, 41.4], [3.57, 3.73, 40.45], [3.57, 5.79, 38.21], [5.46, 3.73, 38.14], [3.57, 5.79, 35.75], [5.46, 3.73, 35.67], [5.46, 5.78, 33.45], [3.57, 3.73, 32.48], [5.48, 3.73, 30.86], [3.55, 1.7, 30.01], [3.57, 7.84, 48.77], [5.47, 1.68, 48.71], [3.57, 7.85, 46.29], [5.46, 1.68, 46.21], [5.46, 7.84, 43.96], [3.57, 1.68, 43.01], [5.46, 1.68, 41.4], [3.57, 7.84, 40.45], [3.57, 1.68, 38.21], [5.46, 7.84, 38.14], [3.57, 1.68, 35.75], [5.46, 7.84, 35.67], [5.46, 1.68, 33.45], [3.57, 7.84, 32.54], [5.45, 7.84, 30.9], [3.59, 5.78, 30.01], [7.35, 3.73, 48.77], [1.69, 5.79, 48.71], [7.35, 3.74, 46.29], [1.68, 5.79, 46.21], [1.68, 3.73, 43.96], [7.35, 5.79, 43.01], [1.68, 5.79, 41.4], [7.35, 3.73, 40.45], [7.35, 5.79, 38.21], [1.68, 3.73, 38.14], [7.35, 5.79, 35.75], [1.68, 3.73, 35.67], [1.69, 5.78, 33.45], [7.35, 3.73, 32.52], [1.67, 3.74, 30.86], [7.35, 1.66, 30.09], [7.35, 7.84, 48.77], [1.69, 1.68, 48.71], [7.35, 7.85, 46.29], [1.68, 1.68, 46.21], [1.68, 7.84, 43.96], [7.35, 1.68, 43.01], [1.68, 1.68, 41.4], [7.35, 7.84, 40.45], [7.35, 1.68, 38.21], [1.68, 7.84, 38.14], [7.35, 1.68, 35.75], [1.68, 7.84, 35.67], [1.69, 1.68, 33.45], [7.35, 7.84, 32.54], [1.69, 7.85, 30.9], [7.37, 5.8, 30.07]], "relaxed_positions_A": [[2.53, 1.09, 7.23], [1.18, 5.06, 7.29], [0.17, 7.52, 8.3], [6.29, 2.27, 9.01], [5.06, 6.26, 9.16], [3.92, 0.82, 9.96], [2.54, 3.41, 10.9], [1.26, 7.4, 11.0], [6.31, 4.61, 12.77], [5.02, 0.39, 12.83], [3.78, 3.08, 13.7], [2.5, 5.75, 14.59], [1.28, 1.54, 14.67], [0.0, 4.22, 15.56], [6.31, 6.9, 16.43], [5.03, 2.68, 16.49], [2.53, 8.08, 18.32], [1.24, 3.86, 18.38], [0.0, 6.55, 19.25], [6.28, 1.0, 20.14], [5.06, 5.01, 20.22], [3.78, 7.69, 21.11], [2.54, 2.16, 21.98], [1.25, 6.16, 22.04], [6.52, 3.32, 23.88], [4.91, 7.16, 23.88], [4.13, 2.02, 24.56], [5.81, 5.71, 27.43], [5.27, 1.16, 27.54], [3.53, 3.78, 27.27], [1.85, 6.26, 27.45], [1.32, 1.71, 27.38], [3.58, 3.74, 48.82], [5.47, 5.8, 48.76], [3.58, 3.75, 46.34], [5.46, 5.79, 46.26], [5.46, 3.74, 44.01], [3.58, 5.79, 43.06], [5.46, 5.79, 41.44], [3.57, 3.74, 40.5], [3.58, 5.79, 38.26], [5.47, 3.74, 38.18], [3.58, 5.8, 35.79], [5.47, 3.74, 35.72], [5.46, 5.79, 33.48], [3.58, 3.74, 32.51], [5.47, 3.73, 30.87], [3.54, 1.7, 30.06], [3.58, 7.85, 48.82], [5.47, 1.69, 48.76], [3.58, 7.86, 46.34], [5.46, 1.68, 46.26], [5.46, 7.85, 44.01], [3.58, 1.68, 43.06], [5.46, 1.68, 41.44], [3.57, 7.85, 40.5], [3.58, 1.68, 38.26], [5.47, 7.85, 38.18], [3.58, 1.69, 35.79], [5.47, 7.85, 35.72], [5.46, 1.69, 33.48], [3.58, 7.85, 32.55], [5.47, 7.84, 30.9], [3.6, 5.79, 30.05], [7.36, 3.74, 48.82], [1.69, 5.8, 48.76], [7.36, 3.75, 46.34], [1.68, 5.79, 46.26], [1.69, 3.74, 44.01], [7.35, 5.79, 43.06], [1.69, 5.79, 41.44], [7.35, 3.74, 40.5], [7.36, 5.79, 38.26], [1.69, 3.74, 38.18], [7.35, 5.8, 35.79], [1.69, 3.74, 35.72], [1.69, 5.79, 33.48], [7.35, 3.75, 32.54], [1.68, 3.75, 30.87], [7.34, 1.68, 30.1], [7.36, 7.85, 48.82], [1.69, 1.69, 48.76], [7.36, 7.86, 46.34], [1.68, 1.68, 46.26], [1.69, 7.85, 44.01], [7.35, 1.68, 43.06], [1.69, 1.68, 41.44], [7.35, 7.85, 40.5], [7.36, 1.68, 38.26], [1.69, 7.85, 38.18], [7.35, 1.69, 35.79], [1.69, 7.85, 35.72], [1.69, 1.69, 33.48], [7.35, 7.85, 32.55], [1.69, 7.86, 30.9], [7.38, 5.8, 30.08]], "largest_force_eV_per_A": 0.047}, "notes_on_the_results": {"warnings": ["The joined cell has rearranged, moving an atom of I in BiI₃ by 4.4 Å, and another search could end elsewhere.", "The crystals have begun to react or mix, and the values include that. These atoms have lost at least half of their shortest bonds to their own crystal, and are bonded to the other: 1 I of BiI₃ (from Bi to Y).", "The comparison with measurements had no search of the whole zone, and took every spin–orbit shift from r²SCAN, so it doesn't test how the edges of BiI₃ are found here."], "why_null": "Values of other_endings, electron_barrier_eV, hole_barrier_eV and interface_dipole_eV that aren't known to be sound are left out."}, "run_times": ["structure search with the learned potential PET-MAD and D3 (96 atoms): 315 s on 16 vCPUs (AMD EPYC).", "r²SCAN+rVV10 potentials and edges of a bulk crystal in our DFT code (8 atoms): 7 s on 16 vCPUs (AMD EPYC).", "HSE06 band edges of a bulk crystal in our DFT code (8 atoms): 22 s on 16 vCPUs (AMD EPYC).", "r²SCAN+rVV10 relaxation of a slab in our DFT code, 5 runs (32 to 96 atoms): 61 to 695 s each on 16 vCPUs (Intel Xeon).", "r²SCAN+rVV10 single point of a slab in our DFT code, 5 runs (32 to 96 atoms): 59 to 640 s each on 16 vCPUs (Intel Xeon).", "r²SCAN+rVV10 relaxation of a slab in our DFT code, 2 runs (64 atoms): 95 to 224 s each on 16 vCPUs (AMD EPYC, Intel Xeon).", "r²SCAN+rVV10 single point of a slab in our DFT code, 2 runs (64 atoms): 218 to 316 s each on 16 vCPUs (Intel Xeon).", "HSE06 band edges of BiI₃, at listed points and over the zone, in our DFT code (8 atoms): 42 s on 16 vCPUs (AMD EPYC).", "HSE06 band edges of BiI₃ over the zone, without and with spin–orbit coupling, each started from r²SCAN, in our DFT code (8 atoms): 558 s on 16 vCPUs (Intel Xeon)."]}